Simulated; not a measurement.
{"material": "Fd-3m ZnGa₂O₄(100) on Ima2 Ba₂In₂O₅(100)", "family": "junctions of semiconductors and insulators", "design": {"substrate": "Ba2In2O5", "film": "ZnGa2O4", "fit": 1}, "method": "One abrupt interface between two stoichiometric slabs in vacuum, at 0 K, with the film strained to the substrate. Indices are on the axes of each space group's standard setting. Each crystal was relaxed beforehand in r²SCAN+rVV10 in VASP. The learned potential PET-MAD ranked its faces and endings, and with D3 chose the arrangement, and but for magnetic metals and some other magnets set the film's thinning and inner displacements and each slab's far face, which DFT holds as they are. r²SCAN+rVV10 in our DFT code (PAW, 480 eV, dipole correction) relaxed up to 6 Å on each side of the interface, and the same atoms of each slab alone, for up to three pairs of endings. The values are those of the pair with the highest work of separation less the cost of its two cuts, which is the potential's less what the bare slabs gain in DFT. That pair's bare film is then compared, by its shape, with a table, made once beforehand, of the substrates that this library's calculations relaxed for the same cut of its face. Here the most like of them lies clearly above the lowest in a cell that tiles this one, of those with no more paired anions. So the film is also started from that lowest slab, strained to fit, and relaxed and run in the same way as the search's. It ends 0.58 J/m² lower, so the work of separation, the film's bare levels and the dipole are that film's. The field that carries the film's band edges to the interface in the joined cell is still fitted with the search's own film. Band edges are those of the unstrained bulk crystals in HSE06, plus any spin–orbit shift, lined up by the atoms' potentials in each slab's middle, and followed to the interface along any field there. The spin–orbit shifts of Ba₂In₂O₅ and ZnGa₂O₄ are from r²SCAN in VASP. For ZnGa₂O₄, VASP's first run ended with a residual of over 0.02 in its density, so the shifts are a second's, which left the kinetic energy's density unmixed.", "check_against_measurements": {"summary": "The valence offsets were compared with published measurements on 103 pairs, whatever face was measured, and the conduction offsets on 40, many of them derived from measured gaps. They were 0.91 and 0.93 eV off (root mean square). Half of the valence offsets were within 0.38 eV, but 19 missed by over 1 eV, and the worst by 3.9 eV. Sorted afterwards, those with a face that is said to be made neutral by a partly filled plane, or with a warning of a field, did no better than predicting no change, and those with a gap of over 6 eV were about 1.2 eV off. The work and the dipole are unchecked. About a fifth of the library was added after this comparison: most of its magnets, ordered alloys and semimetals, every crystal of over 24 atoms, and those with Pr, Nd or a noble gas.", "properties": {"valence offset": {"bar": "missed, with a mean error in a change of 0.92 eV, against a bar of 0.35 and 1.76 for predicting no change", "least_change_taken_as_resolved": "0.95 eV"}, "conduction offset": {"bar": "missed, with a mean error in a change of 0.70 eV, against a bar of 0.35 and 1.42 for predicting no change", "least_change_taken_as_resolved": "0.95 eV"}}}, "known_limit": "Our DFT code often warns that a k-mesh, which is shifted off Γ, lacks the crystal's symmetry. For 107 bulk crystals with that warning, the HSE06 gaps were within 0.1 eV of VASP's. Its effect on the slabs is untested.", "warnings": ["Nothing tests how far the two crystals would react in time, or whether this interface could be grown. Other faces, endings or oxygen contents can give very different values."], "caution": "Some of these results are doubtful; see the notes after them.", "substrate": {"formula": "Ba2In2O5", "space_group": "Ima2", "lattice_lengths_A": [16.691, 6.109, 5.96], "face": "(100)", "cells_in_the_ending": 1, "outer_planes_before_relaxing": "InO, O₂ at 1.9 Å, Ba₂ at 2.4 Å (the cut goes through a plane of In₂O₂, and leaves it partly filled, with InO)", "on_the_relaxed_bare_face": "each element's outermost atom lies at a depth of 0.0 Å for In, 0.1 Å for O and 1.9 Å for Ba", "hse06_gap_eV": 2.18, "r2scan_rvv10_gap_without_spin_orbit_coupling_eV": 1.34, "spin_orbit_coupling_included": true, "bare_ionisation_energy_eV": null, "bare_electron_affinity_eV": null}, "film": {"formula": "ZnGa2O4", "space_group": "Fd-3m", "lattice_lengths_A": [8.322, 8.322, 8.322], "face": "(100)", "cells_in_the_ending": 1, "outer_planes_before_relaxing": "GaO₂, Zn at 1.1 Å, Ga₂O₄ at 2.2 Å (the cut goes through a plane of Ga₂O₄, and leaves it partly filled, with GaO₂)", "on_the_relaxed_bare_face": "each element's outermost atom lies at a depth of 0.0 Å for O, 1.0 Å for Ga and 1.5 Å for Zn", "note": "The lattice lengths are the unstrained crystal's, and the bare levels the strained film's.", "hse06_gap_eV": 4.41, "r2scan_rvv10_gap_without_spin_orbit_coupling_eV": 3.2, "spin_orbit_coupling_included": true, "bare_ionisation_energy_eV": 8.8, "bare_electron_affinity_eV": 4.39}, "fit": "1 cell of ZnGa₂O₄(100) on 1 of Ba₂In₂O₅(100), with [01-1] along [001], in 36.4 Å² and 117 atoms; the film is strained by +3.8% and +1.3% in the plane and −3.0% along its normal", "values": {"valence_offset_eV": null, "conduction_offset_eV": null, "work_of_separation_J_per_m2": null, "shortest_distance_across_A": null, "interface_dipole_eV": null, "alignment": null}, "standard_errors": {}, "definitions": {"valence_offset_eV": "The film's valence edge less the substrate's.", "conduction_offset_eV": "The film's conduction edge less the substrate's.", "work_of_separation_J_per_m2": "The energy to part the interface into two relaxed slabs, with the film still strained.", "shortest_distance_across_A": "The shortest distance between an atom of the substrate and one of the film.", "interface_dipole_eV": "How far joining raises the film's levels against the substrate's, from where a common vacuum level puts them."}, "search": ["Ba₂In₂O₅ ends, before relaxing and in one cell of its face, in InO, O₂ at 1.9 Å, Ba₂ at 2.4 Å (the cut goes through a plane of In₂O₂, and leaves it partly filled, with InO)", "ZnGa₂O₄ ends, before relaxing and in one cell of its face, in GaO₂, Zn at 1.1 Å, Ga₂O₄ at 2.2 Å (the cut goes through a plane of Ga₂O₄, and leaves it partly filled, with GaO₂)"], "other_endings": null, "bonding": null, "structure": {"cell_A": [[5.96, 0.0, 0.0], [0.0, 6.109, 0.0], [0.0, 0.0, 57.6]], "symbols": "In O O O Ba Ba O O In In O O Ba Ba O O In In O O O O Ba Ba O O In In O O Ba Ba O O In In O O O O Ba Ba O O In In O O Ba Ba O O In O O Ga O Zn O O Ga Ga O O Zn O O Ga Ga O O Zn O O Ga Ga O O Zn O O Ga Ga O O Zn O O Ga Ga O O Zn O O Ga Ga O O Zn O O Ga Ga O O Zn O O Ga Ga O O Zn O Ga O", "substrate_atoms": 54, "positions_from_the_learned_potential_A": [[2.97, 5.39, 7.26], [3.0, 3.66, 6.55], [2.93, 0.38, 8.84], [5.78, 2.77, 9.32], [5.94, 0.22, 9.65], [3.05, 2.93, 9.53], [1.51, 4.61, 11.29], [4.45, 4.67, 11.34], [2.95, 0.0, 11.6], [5.94, 3.1, 11.37], [1.48, 1.52, 11.57], [4.42, 1.51, 11.62], [5.96, 6.02, 13.29], [2.98, 3.14, 13.29], [2.82, 5.78, 13.76], [5.8, 3.38, 13.76], [0.15, 2.68, 15.65], [3.13, 0.38, 15.65], [2.2, 2.25, 15.65], [5.18, 0.8, 15.65], [5.8, 3.38, 17.54], [2.82, 5.78, 17.54], [2.98, 3.14, 18.0], [5.96, 6.02, 18.0], [4.46, 1.5, 19.68], [1.48, 1.55, 19.68], [5.93, 3.05, 19.82], [2.95, 0.0, 19.82], [4.46, 4.61, 19.95], [1.48, 4.56, 19.95], [2.98, 2.97, 21.64], [5.96, 0.09, 21.64], [5.8, 2.73, 22.1], [2.82, 0.33, 22.1], [3.13, 5.73, 23.99], [0.15, 3.43, 23.99], [5.18, 5.31, 23.99], [2.2, 3.86, 23.99], [2.82, 0.33, 25.88], [5.8, 2.73, 25.88], [5.96, 0.09, 26.35], [2.98, 2.97, 26.35], [1.47, 4.55, 27.99], [4.44, 4.57, 28.03], [2.96, 0.03, 28.23], [5.93, 3.09, 27.97], [1.44, 1.6, 28.36], [4.5, 1.57, 28.39], [0.08, 0.26, 30.61], [2.96, 3.2, 29.89], [2.85, 5.84, 30.29], [4.38, 3.85, 32.29], [3.03, 5.54, 32.37], [1.67, 1.1, 32.64], [5.62, 2.24, 51.05], [4.71, 0.85, 50.57], [3.67, 5.55, 50.67], [0.01, 3.38, 49.62], [1.8, 0.86, 48.74], [4.43, 0.97, 48.65], [3.02, 5.44, 48.89], [3.0, 2.3, 48.5], [4.32, 3.81, 48.62], [1.69, 3.85, 48.73], [0.18, 0.89, 47.65], [3.0, 2.59, 46.63], [3.02, 5.28, 46.82], [1.54, 3.98, 46.69], [4.51, 3.96, 46.68], [0.06, 5.3, 46.63], [0.07, 2.61, 46.62], [3.03, 0.82, 45.7], [4.69, 3.95, 44.73], [1.38, 3.96, 44.73], [0.05, 2.43, 44.67], [0.05, 5.48, 44.67], [1.38, 0.9, 44.62], [4.69, 0.89, 44.62], [3.03, 3.95, 43.64], [0.06, 5.65, 42.72], [0.05, 2.26, 42.72], [4.52, 0.9, 42.65], [1.54, 0.9, 42.66], [3.03, 2.26, 42.59], [3.04, 5.65, 42.59], [0.05, 3.95, 41.67], [1.71, 0.89, 40.69], [4.36, 0.9, 40.69], [3.03, 5.48, 40.64], [3.03, 2.43, 40.64], [4.36, 3.96, 40.58], [1.71, 3.95, 40.58], [0.05, 0.9, 39.61], [3.04, 2.6, 38.68], [3.03, 5.31, 38.68], [1.54, 3.95, 38.62], [4.52, 3.95, 38.62], [0.05, 5.31, 38.56], [0.06, 2.6, 38.56], [3.03, 0.9, 37.61], [4.69, 3.96, 36.68], [1.37, 3.96, 36.68], [0.05, 2.42, 36.61], [0.05, 5.47, 36.59], [1.37, 0.88, 36.55], [4.7, 0.88, 36.55], [3.03, 4.04, 35.65], [0.05, 5.61, 34.59], [0.05, 2.26, 34.68], [4.55, 0.88, 34.57], [1.52, 0.89, 34.58], [3.04, 2.29, 34.69], [3.03, 5.69, 34.57], [0.05, 3.84, 33.47], [4.39, 1.09, 32.62], [3.04, 2.53, 32.85], [1.68, 3.84, 32.33]], "relaxed_positions_A": [[2.97, 5.39, 7.26], [3.0, 3.66, 6.55], [2.93, 0.38, 8.84], [5.78, 2.77, 9.32], [5.94, 0.22, 9.65], [3.05, 2.93, 9.53], [1.51, 4.61, 11.29], [4.45, 4.67, 11.34], [2.95, 0.0, 11.6], [5.94, 3.1, 11.37], [1.48, 1.52, 11.57], [4.42, 1.51, 11.62], [5.96, 6.02, 13.29], [2.98, 3.14, 13.29], [2.82, 5.78, 13.76], [5.8, 3.38, 13.76], [0.15, 2.68, 15.65], [3.13, 0.38, 15.65], [2.2, 2.25, 15.65], [5.18, 0.8, 15.65], [5.8, 3.38, 17.54], [2.82, 5.78, 17.54], [2.98, 3.14, 18.0], [5.96, 6.02, 18.0], [4.46, 1.5, 19.68], [1.48, 1.55, 19.68], [5.93, 3.05, 19.82], [2.95, 0.0, 19.82], [4.46, 4.61, 19.95], [1.48, 4.56, 19.95], [2.98, 2.97, 21.64], [5.96, 0.09, 21.64], [5.8, 2.73, 22.1], [2.82, 0.33, 22.1], [3.13, 5.73, 23.99], [0.15, 3.43, 23.99], [5.18, 5.31, 23.99], [2.2, 3.86, 23.99], [2.82, 0.33, 25.88], [5.8, 2.73, 25.88], [5.96, 0.09, 26.35], [2.98, 2.97, 26.35], [1.48, 4.55, 27.99], [4.45, 4.56, 28.02], [2.96, 0.03, 28.23], [5.94, 3.08, 27.97], [1.46, 1.61, 28.34], [4.51, 1.57, 28.37], [0.06, 0.24, 30.64], [2.96, 3.19, 29.9], [2.87, 5.84, 30.29], [4.38, 3.87, 32.29], [3.02, 5.55, 32.37], [1.66, 1.11, 32.63], [5.61, 2.25, 51.04], [4.69, 0.86, 50.57], [3.65, 5.56, 50.67], [-0.0, 3.39, 49.61], [1.79, 0.88, 48.74], [4.42, 0.99, 48.65], [3.01, 5.45, 48.89], [2.99, 2.31, 48.49], [4.31, 3.82, 48.61], [1.68, 3.86, 48.73], [0.17, 0.9, 47.64], [2.99, 2.61, 46.62], [3.01, 5.29, 46.82], [1.53, 3.99, 46.69], [4.5, 3.97, 46.68], [0.05, 5.31, 46.63], [0.06, 2.62, 46.62], [3.02, 0.84, 45.69], [4.68, 3.96, 44.73], [1.37, 3.97, 44.73], [0.04, 2.44, 44.67], [0.04, 5.49, 44.67], [1.37, 0.92, 44.61], [4.68, 0.91, 44.61], [3.02, 3.97, 43.64], [0.05, 5.66, 42.72], [0.04, 2.27, 42.72], [4.51, 0.91, 42.65], [1.53, 0.91, 42.65], [3.02, 2.27, 42.59], [3.03, 5.66, 42.59], [0.04, 3.96, 41.67], [1.7, 0.91, 40.69], [4.35, 0.92, 40.69], [3.02, 5.49, 40.64], [3.02, 2.44, 40.64], [4.35, 3.97, 40.58], [1.7, 3.96, 40.58], [0.04, 0.91, 39.61], [3.03, 2.61, 38.68], [3.02, 5.32, 38.68], [1.53, 3.97, 38.62], [4.51, 3.97, 38.62], [0.04, 5.32, 38.56], [0.05, 2.61, 38.56], [3.02, 0.91, 37.61], [4.68, 3.97, 36.67], [1.36, 3.97, 36.67], [0.04, 2.43, 36.61], [0.04, 5.48, 36.59], [1.36, 0.89, 36.54], [4.69, 0.89, 36.54], [3.02, 4.05, 35.65], [0.04, 5.62, 34.59], [0.04, 2.27, 34.67], [4.54, 0.9, 34.57], [1.51, 0.9, 34.57], [3.03, 2.31, 34.68], [3.02, 5.71, 34.56], [0.04, 3.86, 33.48], [4.38, 1.11, 32.61], [3.02, 2.55, 32.85], [1.66, 3.86, 32.31]], "largest_force_eV_per_A": 0.06}, "notes_on_the_results": {"warnings": ["Ba₂In₂O₅'s bare levels, and so the dipole, are those of its partly filled plane, and may be far from a real surface's. So may the line-up, where the crystals hardly bond.", "ZnGa₂O₄'s bare levels, and so the dipole, are those of its partly filled plane, and may be far from a real surface's. So may the line-up, where the crystals hardly bond.", "The joined cell has rearranged, moving an atom of O in Ba₂In₂O₅ by 2.4 Å, and another search could end elsewhere.", "Alone, the slab of Ba₂In₂O₅ has rearranged, moving an atom of O by 2.6 Å. Its bare levels are that slab's, and the work is measured against it.", "Alone, the slab of ZnGa₂O₄ has rearranged, moving an atom of O by 2.9 Å. Its bare levels are that slab's, and the work is measured against it.", "The joined cell is the search's own, and wasn't started again from the lower bare film, so it may not be the lowest. A lower one would have a higher work, and could have another line-up and dipole.", "The comparison with measurements had each search's own bare slabs and joined cell, so it doesn't test a work that is found this way."], "why_null": "Values of bare_ionisation_energy_eV, bare_electron_affinity_eV, work_of_separation_J_per_m2, interface_dipole_eV, other_endings, valence_offset_eV, conduction_offset_eV, shortest_distance_across_A, alignment and bonding that aren't known to be sound are left out."}, "run_times": ["structure search with the learned potential PET-MAD and D3 (117 atoms): 345 s on 16 vCPUs (AMD EPYC).", "r²SCAN+rVV10 potentials and edges of a bulk crystal in our DFT code, 2 runs (14 to 18 atoms): 4 to 17 s each on 16 vCPUs (AMD EPYC).", "HSE06 band edges of a bulk crystal in our DFT code (18 atoms): 14 s on 60 vCPUs (AMD EPYC).", "HSE06 band edges of a bulk crystal in our DFT code (14 atoms): 18 s on 16 vCPUs (Intel Xeon).", "r²SCAN+rVV10 relaxation of a slab in our DFT code, 5 runs (54 to 117 atoms): 95 to 820 s each on 16 vCPUs (Intel Xeon).", "r²SCAN+rVV10 single point of a slab in our DFT code, 5 runs (54 to 117 atoms): 51 to 298 s each on 16 vCPUs (Intel Xeon).", "r²SCAN+rVV10 relaxation of the film that starts from the table's slab in our DFT code (63 atoms): 94 s on 16 vCPUs (Intel Xeon).", "r²SCAN+rVV10 single point of the film that starts from the table's slab in our DFT code (63 atoms): 34 s on 16 vCPUs (Intel Xeon).", "HSE06 band edges of Ba₂In₂O₅, at listed points and over the zone, in our DFT code (18 atoms): 31 s on 16 vCPUs (AMD EPYC).", "HSE06 band edges of ZnGa₂O₄, at listed points and over the zone, in our DFT code (14 atoms): 19 s on 16 vCPUs (AMD EPYC)."]}